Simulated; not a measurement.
{"formula": "KCmS4", "space_group": "P4/nbm", "property": "magnetic ground state among collinear orders", "method": {"name": "r²SCAN", "program": "dft", "known_error": "On compounds of Ce, Yb and the actinides in our tests, it told rightly whether a magnet has a net moment or is an antiferromagnet in 29 of 41, and gave moments to 30 of 43 that have no magnetic order."}, "notes": ["The moments are spins alone, and a site's is that within a sphere whose radius is about 0.4 of its atom's shortest bond.", "The values with spin–orbit coupling rest on a further run, with no atom moved and the spins started along c. All the others leave it out.", "Nearly all the compounds of Cm from which the hull is built are copies of like elements' compounds, so a missing competing phase is likelier than usual.", "The gap in r²SCAN is typically 20 to 30% too narrow, by our tests."], "caution": "Some of these results are doubtful; see the notes after them.", "values": {"magnetic_order": "antiferromagnetic", "kind_of_order_is_decided_in_this_method": true, "net_moment_μB_per_formula_unit": 0.0, "site_moments_μB": {"Cm": [6.74, -6.74]}, "with_spin_orbit": {"sizes_of_spin_moments_μB": {"Cm": 6.57}}, "without_it_on_the_same_k_points": {"sizes_of_spin_moments_μB": {"Cm": 6.74}}, "list_of_orders": [{"order": "spins opposed in all of the Cm–Cm pairs at 4.25 Å, none at 6.01 Å and all at 7.97 Å", "energy_meV_per_magnetic_atom": -15.4}, {"order": "the ground state's order (spins opposed in all of the Cm–Cm pairs at 4.25 Å, none at 6.01 Å and none at 7.97 Å)", "energy_meV_per_magnetic_atom": -15.4}, {"order": "spins opposed in half of the Cm–Cm pairs at 4.25 Å, all at 6.01 Å and all at 7.97 Å", "energy_meV_per_magnetic_atom": -10.5}, {"order": "spins opposed in half of the Cm–Cm pairs at 4.25 Å, all at 6.01 Å and none at 7.97 Å", "energy_meV_per_magnetic_atom": -10.5}, {"order": "parallel spins", "energy_meV_per_magnetic_atom": 0}]}, "structure": {"origin_choice": 2, "cell": {"a": 6.005, "c": 7.973}, "sites": [["K", "2a", 0.25, 0.25, 0], ["Cm", "2b", 0.25, 0.25, 0.5], ["S", "8m", 0.1261, 0.8739, 0.2907]], "relaxed_in": "r²SCAN", "starting_structure": "a guess, made by putting other elements into another crystal's structure, with its cell estimated from like compounds, by learned potentials and a fit to DFT's volumes"}, "ground_state": {"method": "r²SCAN", "program": "dft", "energy_above_hull_meV_per_atom": 7}, "notes_on_the_results": {"notes": ["By their coarse meshes of k-points, the list's energies can be several meV off.", "Spins are opposed in all of the Cm–Cm pairs at 4.25 Å and in none at 6.01 Å. The spins form alternating (100) layers, 3.0 Å apart.", "This is the lowest state found from eight collinear starts. The list's distances and energies, per Cm, are from rougher runs with fewer k-points, on the structure relaxed from parallel spins. With the full k-points, and relaxed only where that promised a gain, this state lies 15.3 meV per Cm below parallel spins. Relaxing this order promised next to no gain, so its structure is the one to which the parallel start relaxed. The list leaves out further states, from −9.7 up."]}}